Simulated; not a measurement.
{"title": "Si₂H₆(g) → SiH₃* + SiH₃*, at two top atoms that face each other across a trough (bare Ga and bare N) on GaN(10-10)", "sort": "dissociative adsorption", "series": [{"series": "dissociative adsorption, as the reaction changes (crystal: GaN; face: (10-10); cover of the other sites: none; at two top atoms that face each other across a trough (bare Ga and bare N))", "what_changes": "the reaction", "here": "Si₂H₆(g) → SiH₃* + SiH₃*"}, {"series": "dissociative adsorption, as the site changes (reaction: Si₂H₆(g) → SiH₃* + SiH₃*; crystal: GaN; face: (10-10); cover of the other sites: none)", "what_changes": "the site", "here": "at two top atoms that face each other across a trough (bare Ga and bare N)"}, {"series": "dissociative adsorption, as the crystal changes (reaction: Si₂H₆(g) → SiH₃* + SiH₃*; face: (10-10); cover of the other sites: none; site: two top atoms that face each other across a trough)", "what_changes": "the crystal", "here": "GaN, at two top atoms that face each other across a trough (bare Ga and bare N)"}], "method": "The structures were to be converged with r²SCAN+rVV10 on a slab, in the DFT code, after any search for them with a learned potential.", "no_result": "The search with the potential found no path. Nor did the potential find a product that holds together.", "run_times": ["relaxations with the learned potential PET-MAD and D3(BJ) (112 atoms): 22 s on 8 vCPUs (Intel Xeon).", "search for the step's paths with the learned potential PET-MAD and D3(BJ) (120 atoms): 8,058 s on 16 vCPUs (AMD EPYC).", "search for the lowest product with the learned potential PET-MAD and D3(BJ) (120 atoms): 231 s on 16 vCPUs (Intel Xeon).", "r²SCAN+rVV10 relaxation, with the learned potential PET-MAD choosing the steps (112 atoms): 62 s on 16 vCPUs (AMD EPYC).", "r²SCAN+rVV10 single point, with a search for lower electronic states (112 atoms): 95 s on 16 vCPUs (AMD EPYC).", "r²SCAN+rVV10 relaxation of a molecule in the DFT code, with the learned potential PET-MAD choosing the steps (8 atoms): 16 s on 8 vCPUs (AMD EPYC).", "r²SCAN+rVV10 single point of a molecule in the DFT code, with a search for lower electronic states (8 atoms): 25 s on 8 vCPUs (AMD EPYC)."]}